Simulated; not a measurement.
{"formula": "Nb2Ni9Ag", "space_group": "P4/mmm", "property": "orbital make-up of the electronic states", "method": {"name": "r²SCAN, with Löwdin's projections of the states", "program": "our DFT code", "known_error": "In our tests on 61 crystals, our DFT code and VASP agreed within 0.05 eV on a centre and 1 point on a share nine times in ten, but another choice of orbitals often changes a share by 10 to 60% of itself, and typically moves a centre by 0.1 eV, or by 0.3 for an early metal's d and 0.7 for a metal's p."}, "notes": ["Our DFT code projects the states on free atoms' orbitals, made orthogonal by Löwdin's method, and our own script averages over energy, so counts and shares are approximate.", "A shell's centre is the mean energy of the middle 80% of its filled states, over all its element's atoms, and its marks are the means around their 10% and 90% points. Its count includes its share of the bonds, so a formally empty shell has one too.", "Energies are from the Fermi level, and states are counted down to −12 eV, or −17 for Nb 4d. A shell may have gaps between its marks, so its centre is a mean and needn't be a level. Weight in a distant band can pull a mark far out, and the centre too.", "Densities of states are of both spins, and are converged to about 5%, except beside narrow peaks and in dips. Those at the Fermi level are averaged over about 0.1 eV, so beside a steep edge they take in its tail.", "The rest of the states lies in shells that aren't named, such as most elements' outer s, or in no orbital, as between the atoms. Most metals' empty p shells aren't projected on, so their neighbours' counts and shares take in part of that weight."], "caution": "The crystal's structure or ground state is in some doubt; see the notes after the results.", "values": {"filled_shells": {"Nb 4d": {"electrons_per_atom": 4.4, "centre_eV": -3.56, "lower_mark_eV": -5.4, "upper_mark_eV": -1.3}, "Ni 3d": {"electrons_per_atom": 8.8, "centre_eV": -2.06, "lower_mark_eV": -3.9, "upper_mark_eV": -0.7}, "Ag 4d": {"electrons_per_atom": 9.8, "centre_eV": -5.14, "lower_mark_eV": -6.0, "upper_mark_eV": -2.5}}, "states_at_the_fermi_level_per_eV_per_atom": 0.26, "mean_states_per_eV_per_atom_in_ranges_from_the_fermi_level": {"−1.5 to 0 eV": 1.61, "−0.3 to 0 eV": 0.7, "0 to 0.3 eV": 0.2, "0 to 1.5 eV": 0.8}, "shares_at_the_fermi_level_percent": {"Ni 3d": 64, "Nb 4d": 14, "Ag 4d": 4, "the rest": 18}, "states_at_the_fermi_level_per_eV_per_atom_of_its_element": {"Nb 4d": 0.22, "Ni 3d": 0.23, "Ag 4d": 0.13}}, "structure": {"cell": {"a": 3.641, "c": 10.911}, "sites": [["Nb", "2g", 0, 0, 0.3279], ["Ni", "1c", 0.5, 0.5, 0], ["Ni", "2e", 0, 0.5, 0.5], ["Ni", "2h", 0.5, 0.5, 0.3375], ["Ni", "4i", 0, 0.5, 0.1725], ["Ag", "1a", 0, 0, 0]], "relaxed_in": "r²SCAN", "starting_structure": "a guess, made by putting other elements into a known structure and scaling its cell"}, "ground_state": {"method": "r²SCAN", "program": "our DFT code", "energy_above_hull_meV_per_atom": 78, "magnetic_order": "antiferromagnetic"}, "notes_on_the_results": {"notes": ["Within 1.5 eV of the Fermi level the density of states, per eV and atom and averaged over about 0.1 eV, is highest (2.50) at the lower end of that range. Within 1.5 eV of the Fermi level it is lowest (0.11) at +0.35 eV.", "The remaining notes are on the crystal's structure and ground state.", "Only some starts reach its moments, and DFT often gives such a metal moments that the real one lacks, so this one's may not be real."]}, "run_times": {"this_property": ["Our DFT code, r²SCAN single point with density of states, 3 runs (24 atoms, 13×13×13 k-mesh for the density of states, spin-polarised): from 2.4 min (7×7×7 k-mesh) to 3.4 min (11×11×11 k-mesh) on 16 vCPUs (AMD EPYC), summing to 8.8 min."]}}